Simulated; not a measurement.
{"series": "Local modes of Mg_Si–Ti_Si in β-Si₃N₄, by charge", "what_changes": "the charge", "about": "These values are gathered from the members' own records, and the series may have further members that aren't given here. A pair of members is compared in the methods that have both. The methods disagree on it if two put it in opposite orders, each by more than any stated margin, and it's otherwise too close to tell if one is within that margin. Signs are counted likewise. A percentage is null where the mean size is within the margin. Agreement between methods doesn't show that they're right.", "quantities": [{"quantity": "the harmonic wavenumber of the highest local vibrational mode of the defect's light atoms and their neighbours, in cm⁻¹", "methods_and_checks": ["Plane-wave PAW DFT in VASP, by finite displacements, in cells of 64 to 224 sites. Each method relaxes the defect itself, on one fixed lattice. A mode counts as local only outside the host's phonon bands, so a defect with none may still vibrate faster than one whose mode lies in a gap between them. Another method's value is for the mode that is highest in r²SCAN, though it may not be that method's own highest. It's r²SCAN's value times their ratio, which may be from a smaller cell or fewer k-points. A small v is a vacancy. For modes of heavier atoms, r²SCAN passed a check against 45 measured lines in semiconductors, with none in an oxide. It found no mode for one. Its harmonic values of the rest were 2.0% off on average and 9% at worst, and its changes between defects in one host were 8% off, with the right sign in 269 of the 270 that were over 3%. HSE06 was about 2% off, and PBEsol and RPBE 3 to 4% too low."], "members": [{"member": "-2", "note": "In r²SCAN it lies 7% above the host's phonon bands. It's mostly a motion of the atoms about the light ones.", "r²SCAN": 1205.0, "HSE06": 1210.0, "PBEsol": 1188.0, "RPBE": 1195.0}, {"member": "-1", "note": "In r²SCAN it lies 7% above the host's phonon bands. It's mostly a motion of the atoms about the light ones.", "r²SCAN": 1204.0, "HSE06": 1210.0, "PBEsol": 1178.0, "RPBE": 1189.0}], "agreement": {"margin": 10.0, "all methods": {"on_each_member's_sign": {"agree": 2, "disagree": 0}, "on_each_pair's_order": {"agree": 0, "disagree": 0, "too_close_to_tell": 1}}, "HSE06 against r²SCAN": {"on_each_member's_sign": {"agree": 2, "disagree": 0}, "on_each_pair's_order": {"agree": 0, "disagree": 0, "too_close_to_tell": 1}, "mean_difference": 5.5, "mean_absolute_difference_as_percent_of_the_mean_size": 0.5, "mean_absolute_difference_in_changes_between_members_as_percent_of_their_mean_size": null}, "PBEsol against r²SCAN": {"on_each_member's_sign": {"agree": 2, "disagree": 0}, "on_each_pair's_order": {"agree": 0, "disagree": 0, "too_close_to_tell": 1}, "mean_difference": -21.5, "mean_absolute_difference_as_percent_of_the_mean_size": 1.8, "mean_absolute_difference_in_changes_between_members_as_percent_of_their_mean_size": null}, "RPBE against r²SCAN": {"on_each_member's_sign": {"agree": 2, "disagree": 0}, "on_each_pair's_order": {"agree": 0, "disagree": 0, "too_close_to_tell": 1}, "mean_difference": -12.5, "mean_absolute_difference_as_percent_of_the_mean_size": 1.0, "mean_absolute_difference_in_changes_between_members_as_percent_of_their_mean_size": null}}}]}